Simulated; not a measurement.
{"formula": "Ag3AsSe4", "space_group": "Pmn2_1", "property": "spontaneous polarisation and its reversal", "method": {"name": "r²SCAN+rVV10, with a search for a non-polar structure from which the Berry phase could be followed, at 0 K", "program": "The DFT code, with our own scripts for that search", "known_error": "In our tests on eight crystals a second program repeated the reference's energy within about 4 meV per atom, but those references all had sound paths to their crystals, and lay less than 200 meV per atom above them."}, "notes": ["The reference was relaxed with its symmetry held, and is given with its own axes, origin and order of sites.", "The search went on to far references, which take a large shear, or a shift of over 1.2 Å for some atom or 0.56 Å as a root mean square.", "Of five far references that were found, DFT was given only the two that a learned potential, PET-OMat, chose after relaxing each itself. No value here is the potential's.", "References were sought only in the crystal's primitive cell. An antipolar order that needs a larger cell wasn't tried, and could lie far lower, even below the crystal.", "The remaining notes are on the crystal's structure and ground state.", "r²SCAN+rVV10 puts Cu's and Ag's filled d levels too high, so such a compound's gap is typically 0.6 to 1.1 eV too narrow, and can close."], "caution": "Some of these results are doubtful; see the notes after them.", "structure": {"cell": {"a": 7.97, "b": 7.409, "c": 6.664}, "sites": [["Ag", "2a", 0, 0.1627, 0], ["Ag", "4b", 0.2001, 0.2792, 0.3701], ["As", "2a", 0, 0.7996, 0.3993], ["Se", "2a", 0, 0.0755, 0.5756], ["Se", "2a", 0, 0.8132, 0.0466], ["Se", "4b", 0.2354, 0.6292, 0.4978]], "relaxed_in": "r²SCAN+rVV10", "starting_structure": "a guess, made by putting other elements into another crystal's structure, and relaxing or resizing it with learned potentials"}, "values": {"spontaneous_polarisation_μC_per_cm2": null, "switching_barrier_upper_bound_meV_per_atom": null, "polar_well_depth_upper_bound_meV_per_atom": null, "ideal_switching_field_upper_bound_MV_per_cm": null, "reference_energy_above_the_crystal_meV_per_atom": 96.8, "reference_structure": {"space_group": "Pmmn", "origin_choice": 2, "cell": {"a": 5.34, "b": 7.837, "c": 8.619}, "sites": [["Ag", "2a", 0.25, 0.25, 0.0738], ["Ag", "4e", 0.25, 0.5647, 0.6456], ["As", "2b", 0.25, 0.75, 0.2254], ["Se", "2a", 0.25, 0.25, 0.7768], ["Se", "2b", 0.25, 0.75, 0.943], ["Se", "4e", 0.25, 0.0522, 0.3416]]}}, "ground_state": {"method": "r²SCAN+rVV10", "program": "dft", "energy_above_hull_meV_per_atom": 39, "magnetic_order": "none"}, "notes_on_the_results": {"notes": ["No polarisation or barrier is given. The reference is a non-polar structure halfway to the reversed crystal, but it has no gap, or one under 0.15 eV, in r²SCAN+rVV10 (whose gaps are usually too narrow). Each atom is taken straight to a nearby place of its kind in the reversed copy, so routes on which a group turns far, and most on which layers slide, aren't tried.", "With no path to it, a reference this high says little of how firmly the crystal is polar, and no depth is given for the polar well.", "A far one, in space group P-1, lies 132 meV per atom above the crystal. It gives no polarisation, since it has no gap, or one under 0.15 eV, in r²SCAN+rVV10 (whose gaps are usually too narrow).", "A far one, in space group C222_1, lies 150 meV per atom above the crystal. It gives no polarisation, since it has no gap, or one under 0.15 eV, in r²SCAN+rVV10 (whose gaps are usually too narrow).", "The remaining notes are on the crystal's structure and ground state.", "An estimate puts this formula's other structure higher. It rests on a stored DFT result in the DFT code's r²SCAN, shifted by a fit to the scale of the DFT code's r²SCAN+rVV10. Only the shift depends on a structure that a learned potential relaxed."]}, "run_times": {"this_property": ["r²SCAN+rVV10 relaxation, 6 runs (16 atoms): from 30 s (120 k-points, 6 steps) to 49 s (48 k-points, 18 steps) on 16 vCPUs (AMD EPYC), summing to 3.6 min.", "r²SCAN+rVV10 single point, 4 runs (16 atoms): from 19 s (252 k-points) to 42 s (280 k-points) on 16 vCPUs (AMD EPYC), summing to 1.8 min.", "The learned potential PET-OMat, screening of polarisation-switching paths (16 atoms, 5 paths): 37 s on 4 vCPUs (AMD EPYC).", "Together these used 90 vCPU-minutes."]}}